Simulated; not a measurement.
{"series": "Diffusion of C as an interstitial along interfaces of NiAl (CsCl type)", "what_changes": "the liner or cap", "about": "These values are gathered from the members' own records, and the series may have further members that aren't given here. A pair of members is compared in the methods that have both. The methods disagree on it if two put it in opposite orders, each by more than any stated margin, and it's otherwise too close to tell if one is within that margin. Signs are counted likewise. A percentage is null where the mean size is within the margin. Agreement between methods doesn't show that they're right.", "quantities": [{"quantity": "migration barrier in the easiest direction, in eV", "methods_and_checks": [{"for": ["coincidence interface of NiAl(110) with N-terminated wurtzite AlN(000-1)", "coincidence interface of NiAl(110) with O-terminated α-quartz SiO2(0001)", "coincidence interface of NiAl(110) with Ru(0001)", "coincidence interface of NiAl(110) with Si-terminated 3C-SiC(111)", "coincidence interface of NiAl(110) with Ta-terminated WC-type TaN(0001)", "coincidence interface of NiAl(110) with bcc Ta(110)"], "about": "r²SCAN forms and saddles in the DFT code, from a learned potential's search, with the other methods as single points on those structures, scaled to their own lattices. They're at 0 K, with one defect in a small periodic cell. Each migration barrier counts from the lowest state in its own cell, so an interface that binds the mover can have a higher one than the crystal and still carry more. A migration barrier leaves out the cost of forming the defect. Antisites weren't sought beside a guest, while one of the host's own defects stands for any small group that was found with that atom less or more. Guests weren't tried inside the liner or cap. This sort missed its lab check, of activation energies along wires' interfaces. Differences between liners or caps were off by 0.39 eV, or 128% of their measured size. Real liners and caps are often amorphous, and ours are crystals."}, {"for": ["coincidence interface of NiAl(110) with two sheets of graphene"], "about": "r²SCAN+rVV10 forms and saddles in the DFT code, from a learned potential's search, with the other methods as single points on those structures, scaled to their own lattices. They're at 0 K, with one defect in a small periodic cell. Each migration barrier counts from the lowest state in its own cell, so an interface that binds the mover can have a higher one than the crystal and still carry more. A migration barrier leaves out the cost of forming the defect. Antisites weren't sought beside a guest, while one of the host's own defects stands for any small group that was found with that atom less or more. Guests weren't tried inside the liner or cap. This sort missed its lab check, of activation energies along wires' interfaces. Differences between liners or caps were off by 0.39 eV, or 128% of their measured size. Real liners and caps are often amorphous, and ours are crystals."}], "members": [{"member": "coincidence interface of NiAl(110) with N-terminated wurtzite AlN(000-1)", "note": "For C as an interstitial, at the interface: its lowest form also has Al of the clean cell over 0.7 Å from any site, as when the guest pushes an atom aside or takes its place, or the other material flexes. The relaxed hops of its routes don't pass that form, so its barriers assume equilibrium between the forms, and leaving it may take more. The clean interface already has Ni on a site of the crystal's Al (2.8 Å from the plane). Sites here are named by their atoms in the clean cell. So a guest or vacancy in such an atom's place is really on the other sublattice, and its binding includes that antisite's removal, while the other element in its place restores the crystal's order.", "r²SCAN": 1.31, "PBEsol": 1.32, "RPBE": 1.14}, {"member": "coincidence interface of NiAl(110) with O-terminated α-quartz SiO2(0001)", "note": "For C as an interstitial, at the interface: its lowest form also has Al of the clean cell over 0.7 Å from any site, as when the guest pushes an atom aside or takes its place, or the other material flexes. The clean interface already has Ni on sites of the crystal's Al (1.3 to 1.6 Å from the plane). Sites here are named by their atoms in the clean cell. So a guest or vacancy in such an atom's place is really on the other sublattice, and its binding includes that antisite's removal, while the other element in its place restores the crystal's order.", "r²SCAN": 1.51, "PBEsol": 1.33, "RPBE": 1.52}, {"member": "coincidence interface of NiAl(110) with Ru(0001)", "r²SCAN": 1.27, "PBEsol": 1.34, "RPBE": 1.15}, {"member": "coincidence interface of NiAl(110) with Si-terminated 3C-SiC(111)", "r²SCAN": 1.89, "PBEsol": 1.84, "RPBE": 1.69}, {"member": "coincidence interface of NiAl(110) with Ta-terminated WC-type TaN(0001)", "r²SCAN": 1.48, "PBEsol": 1.5, "RPBE": 1.37}, {"member": "coincidence interface of NiAl(110) with bcc Ta(110)", "note": "For C as an interstitial, at the interface: it probably lies lower just beyond the searched zone, so it may not stay at the interface.", "r²SCAN": 1.63, "PBEsol": 1.72, "RPBE": 1.66}, {"member": "coincidence interface of NiAl(110) with two sheets of graphene", "r²SCAN+rVV10": 1.8, "rev-vdW-DF2": 1.6, "RPBE+D4": 1.53}], "agreement": {"margin": 0.05, "all methods": {"on_each_member's_sign": {"agree": 7, "disagree": 0}, "on_each_pair's_order": {"agree": 10, "disagree": 1, "too_close_to_tell": 4}}, "PBEsol against r²SCAN": {"on_each_member's_sign": {"agree": 6, "disagree": 0}, "on_each_pair's_order": {"agree": 11, "disagree": 0, "too_close_to_tell": 4}, "mean_difference": -0.00667, "mean_absolute_difference_as_percent_of_the_mean_size": 4.6, "mean_absolute_difference_in_changes_between_members_as_percent_of_their_mean_size": 42.1}, "RPBE against r²SCAN": {"on_each_member's_sign": {"agree": 6, "disagree": 0}, "on_each_pair's_order": {"agree": 12, "disagree": 0, "too_close_to_tell": 3}, "mean_difference": -0.0933, "mean_absolute_difference_as_percent_of_the_mean_size": 7.0, "mean_absolute_difference_in_changes_between_members_as_percent_of_their_mean_size": 41.6}}}, {"quantity": "segregation energy of the lowest state, in eV (negative where it's bound)", "methods_and_checks": [{"for": ["coincidence interface of NiAl(110) with N-terminated wurtzite AlN(000-1)", "coincidence interface of NiAl(110) with O-terminated α-quartz SiO2(0001)", "coincidence interface of NiAl(110) with Ru(0001)", "coincidence interface of NiAl(110) with Si-terminated 3C-SiC(111)", "coincidence interface of NiAl(110) with Ta-terminated WC-type TaN(0001)", "coincidence interface of NiAl(110) with bcc Ta(110)"], "about": "r²SCAN forms and saddles in the DFT code, from a learned potential's search, with the other methods as single points on those structures, scaled to their own lattices. They're at 0 K, with one defect in a small periodic cell. Each migration barrier counts from the lowest state in its own cell, so an interface that binds the mover can have a higher one than the crystal and still carry more. A migration barrier leaves out the cost of forming the defect. Antisites weren't sought beside a guest, while one of the host's own defects stands for any small group that was found with that atom less or more. Guests weren't tried inside the liner or cap. This sort missed its lab check, of activation energies along wires' interfaces. Differences between liners or caps were off by 0.39 eV, or 128% of their measured size. Real liners and caps are often amorphous, and ours are crystals."}, {"for": ["coincidence interface of NiAl(110) with two sheets of graphene"], "about": "r²SCAN+rVV10 forms and saddles in the DFT code, from a learned potential's search, with the other methods as single points on those structures, scaled to their own lattices. They're at 0 K, with one defect in a small periodic cell. Each migration barrier counts from the lowest state in its own cell, so an interface that binds the mover can have a higher one than the crystal and still carry more. A migration barrier leaves out the cost of forming the defect. Antisites weren't sought beside a guest, while one of the host's own defects stands for any small group that was found with that atom less or more. Guests weren't tried inside the liner or cap. This sort missed its lab check, of activation energies along wires' interfaces. Differences between liners or caps were off by 0.39 eV, or 128% of their measured size. Real liners and caps are often amorphous, and ours are crystals."}], "members": [{"member": "coincidence interface of NiAl(110) with N-terminated wurtzite AlN(000-1)", "note": "For C as an interstitial, at the interface: its lowest form also has Al of the clean cell over 0.7 Å from any site, as when the guest pushes an atom aside or takes its place, or the other material flexes. The relaxed hops of its routes don't pass that form, so its barriers assume equilibrium between the forms, and leaving it may take more. The clean interface already has Ni on a site of the crystal's Al (2.8 Å from the plane). Sites here are named by their atoms in the clean cell. So a guest or vacancy in such an atom's place is really on the other sublattice, and its binding includes that antisite's removal, while the other element in its place restores the crystal's order.", "r²SCAN": -1.94, "PBEsol": -1.82, "RPBE": -1.63}, {"member": "coincidence interface of NiAl(110) with O-terminated α-quartz SiO2(0001)", "note": "For C as an interstitial, at the interface: its lowest form also has Al of the clean cell over 0.7 Å from any site, as when the guest pushes an atom aside or takes its place, or the other material flexes. The clean interface already has Ni on sites of the crystal's Al (1.3 to 1.6 Å from the plane). Sites here are named by their atoms in the clean cell. So a guest or vacancy in such an atom's place is really on the other sublattice, and its binding includes that antisite's removal, while the other element in its place restores the crystal's order.", "r²SCAN": -2.45, "PBEsol": -2.1, "RPBE": -2.32}, {"member": "coincidence interface of NiAl(110) with Ru(0001)", "r²SCAN": -2.37, "PBEsol": -2.41, "RPBE": -2.21}, {"member": "coincidence interface of NiAl(110) with Si-terminated 3C-SiC(111)", "r²SCAN": -2.25, "PBEsol": -2.04, "RPBE": -1.97}, {"member": "coincidence interface of NiAl(110) with Ta-terminated WC-type TaN(0001)", "r²SCAN": -3.01, "PBEsol": -2.98, "RPBE": -2.8}, {"member": "coincidence interface of NiAl(110) with bcc Ta(110)", "note": "For C as an interstitial, at the interface: it probably lies lower just beyond the searched zone, so it may not stay at the interface.", "r²SCAN": -3.68, "PBEsol": -3.54, "RPBE": -3.5}, {"member": "coincidence interface of NiAl(110) with two sheets of graphene", "r²SCAN+rVV10": -2.17, "rev-vdW-DF2": -1.83, "RPBE+D4": -1.9}], "agreement": {"margin": 0.05, "all methods": {"on_each_member's_sign": {"agree": 7, "disagree": 0}, "on_each_pair's_order": {"agree": 14, "disagree": 1}}, "PBEsol against r²SCAN": {"on_each_member's_sign": {"agree": 6, "disagree": 0}, "on_each_pair's_order": {"agree": 14, "disagree": 1}, "mean_difference": 0.135, "mean_absolute_difference_as_percent_of_the_mean_size": 5.7, "mean_absolute_difference_in_changes_between_members_as_percent_of_their_mean_size": 22.7}, "RPBE against r²SCAN": {"on_each_member's_sign": {"agree": 6, "disagree": 0}, "on_each_pair's_order": {"agree": 15, "disagree": 0}, "mean_difference": 0.212, "mean_absolute_difference_as_percent_of_the_mean_size": 8.1, "mean_absolute_difference_in_changes_between_members_as_percent_of_their_mean_size": 11.7}}}, {"quantity": "migration barrier in the easiest direction less the perfect crystal's, in eV", "methods_and_checks": [{"for": ["coincidence interface of NiAl(110) with N-terminated wurtzite AlN(000-1)", "coincidence interface of NiAl(110) with O-terminated α-quartz SiO2(0001)", "coincidence interface of NiAl(110) with Ru(0001)", "coincidence interface of NiAl(110) with Si-terminated 3C-SiC(111)", "coincidence interface of NiAl(110) with Ta-terminated WC-type TaN(0001)", "coincidence interface of NiAl(110) with bcc Ta(110)"], "about": "r²SCAN forms and saddles in the DFT code, from a learned potential's search, with the other methods as single points on those structures, scaled to their own lattices. They're at 0 K, with one defect in a small periodic cell. Each migration barrier counts from the lowest state in its own cell, so an interface that binds the mover can have a higher one than the crystal and still carry more. A migration barrier leaves out the cost of forming the defect. Antisites weren't sought beside a guest, while one of the host's own defects stands for any small group that was found with that atom less or more. Guests weren't tried inside the liner or cap. This sort missed its lab check, of activation energies along wires' interfaces. Differences between liners or caps were off by 0.39 eV, or 128% of their measured size. Real liners and caps are often amorphous, and ours are crystals."}, {"for": ["coincidence interface of NiAl(110) with two sheets of graphene"], "about": "r²SCAN+rVV10 forms and saddles in the DFT code, from a learned potential's search, with the other methods as single points on those structures, scaled to their own lattices. They're at 0 K, with one defect in a small periodic cell. Each migration barrier counts from the lowest state in its own cell, so an interface that binds the mover can have a higher one than the crystal and still carry more. A migration barrier leaves out the cost of forming the defect. Antisites weren't sought beside a guest, while one of the host's own defects stands for any small group that was found with that atom less or more. Guests weren't tried inside the liner or cap. This sort missed its lab check, of activation energies along wires' interfaces. Differences between liners or caps were off by 0.39 eV, or 128% of their measured size. Real liners and caps are often amorphous, and ours are crystals."}], "members": [{"member": "coincidence interface of NiAl(110) with N-terminated wurtzite AlN(000-1)", "note": "For C as an interstitial, at the interface: its lowest form also has Al of the clean cell over 0.7 Å from any site, as when the guest pushes an atom aside or takes its place, or the other material flexes. The relaxed hops of its routes don't pass that form, so its barriers assume equilibrium between the forms, and leaving it may take more. The clean interface already has Ni on a site of the crystal's Al (2.8 Å from the plane). Sites here are named by their atoms in the clean cell. So a guest or vacancy in such an atom's place is really on the other sublattice, and its binding includes that antisite's removal, while the other element in its place restores the crystal's order.", "r²SCAN": 0.88, "PBEsol": 0.9, "RPBE": 0.73}, {"member": "coincidence interface of NiAl(110) with O-terminated α-quartz SiO2(0001)", "note": "For C as an interstitial, at the interface: its lowest form also has Al of the clean cell over 0.7 Å from any site, as when the guest pushes an atom aside or takes its place, or the other material flexes. The clean interface already has Ni on sites of the crystal's Al (1.3 to 1.6 Å from the plane). Sites here are named by their atoms in the clean cell. So a guest or vacancy in such an atom's place is really on the other sublattice, and its binding includes that antisite's removal, while the other element in its place restores the crystal's order.", "r²SCAN": 1.08, "PBEsol": 0.91, "RPBE": 1.11}, {"member": "coincidence interface of NiAl(110) with Ru(0001)", "r²SCAN": 0.84, "PBEsol": 0.92, "RPBE": 0.74}, {"member": "coincidence interface of NiAl(110) with Si-terminated 3C-SiC(111)", "r²SCAN": 1.46, "PBEsol": 1.42, "RPBE": 1.29}, {"member": "coincidence interface of NiAl(110) with Ta-terminated WC-type TaN(0001)", "r²SCAN": 1.05, "PBEsol": 1.08, "RPBE": 0.97}, {"member": "coincidence interface of NiAl(110) with bcc Ta(110)", "note": "For C as an interstitial, at the interface: it probably lies lower just beyond the searched zone, so it may not stay at the interface.", "r²SCAN": 1.2, "PBEsol": 1.3, "RPBE": 1.25}, {"member": "coincidence interface of NiAl(110) with two sheets of graphene", "r²SCAN+rVV10": 1.37, "rev-vdW-DF2": 1.19, "RPBE+D4": 1.15}], "agreement": {"margin": 0.05, "all methods": {"on_each_member's_sign": {"agree": 7, "disagree": 0}, "on_each_pair's_order": {"agree": 10, "disagree": 1, "too_close_to_tell": 4}}, "PBEsol against r²SCAN": {"on_each_member's_sign": {"agree": 6, "disagree": 0}, "on_each_pair's_order": {"agree": 11, "disagree": 0, "too_close_to_tell": 4}, "mean_difference": 0.00333, "mean_absolute_difference_as_percent_of_the_mean_size": 6.8, "mean_absolute_difference_in_changes_between_members_as_percent_of_their_mean_size": 42.1}, "RPBE against r²SCAN": {"on_each_member's_sign": {"agree": 6, "disagree": 0}, "on_each_pair's_order": {"agree": 12, "disagree": 0, "too_close_to_tell": 3}, "mean_difference": -0.07, "mean_absolute_difference_as_percent_of_the_mean_size": 8.9, "mean_absolute_difference_in_changes_between_members_as_percent_of_their_mean_size": 40.6}}}, {"quantity": "activation energy of that mover's dilute flux in the easiest direction less the perfect crystal's, in eV (with the segregation energy counted)", "methods_and_checks": [{"for": ["coincidence interface of NiAl(110) with N-terminated wurtzite AlN(000-1)", "coincidence interface of NiAl(110) with O-terminated α-quartz SiO2(0001)", "coincidence interface of NiAl(110) with Ru(0001)", "coincidence interface of NiAl(110) with Si-terminated 3C-SiC(111)", "coincidence interface of NiAl(110) with Ta-terminated WC-type TaN(0001)", "coincidence interface of NiAl(110) with bcc Ta(110)"], "about": "r²SCAN forms and saddles in the DFT code, from a learned potential's search, with the other methods as single points on those structures, scaled to their own lattices. They're at 0 K, with one defect in a small periodic cell. Each migration barrier counts from the lowest state in its own cell, so an interface that binds the mover can have a higher one than the crystal and still carry more. A migration barrier leaves out the cost of forming the defect. Antisites weren't sought beside a guest, while one of the host's own defects stands for any small group that was found with that atom less or more. Guests weren't tried inside the liner or cap. This sort missed its lab check, of activation energies along wires' interfaces. Differences between liners or caps were off by 0.39 eV, or 128% of their measured size. Real liners and caps are often amorphous, and ours are crystals."}, {"for": ["coincidence interface of NiAl(110) with two sheets of graphene"], "about": "r²SCAN+rVV10 forms and saddles in the DFT code, from a learned potential's search, with the other methods as single points on those structures, scaled to their own lattices. They're at 0 K, with one defect in a small periodic cell. Each migration barrier counts from the lowest state in its own cell, so an interface that binds the mover can have a higher one than the crystal and still carry more. A migration barrier leaves out the cost of forming the defect. Antisites weren't sought beside a guest, while one of the host's own defects stands for any small group that was found with that atom less or more. Guests weren't tried inside the liner or cap. This sort missed its lab check, of activation energies along wires' interfaces. Differences between liners or caps were off by 0.39 eV, or 128% of their measured size. Real liners and caps are often amorphous, and ours are crystals."}], "members": [{"member": "coincidence interface of NiAl(110) with N-terminated wurtzite AlN(000-1)", "note": "For C as an interstitial, at the interface: its lowest form also has Al of the clean cell over 0.7 Å from any site, as when the guest pushes an atom aside or takes its place, or the other material flexes. The relaxed hops of its routes don't pass that form, so its barriers assume equilibrium between the forms, and leaving it may take more. The clean interface already has Ni on a site of the crystal's Al (2.8 Å from the plane). Sites here are named by their atoms in the clean cell. So a guest or vacancy in such an atom's place is really on the other sublattice, and its binding includes that antisite's removal, while the other element in its place restores the crystal's order.", "r²SCAN": -1.06, "PBEsol": -0.91, "RPBE": -0.9}, {"member": "coincidence interface of NiAl(110) with O-terminated α-quartz SiO2(0001)", "note": "For C as an interstitial, at the interface: its lowest form also has Al of the clean cell over 0.7 Å from any site, as when the guest pushes an atom aside or takes its place, or the other material flexes. The clean interface already has Ni on sites of the crystal's Al (1.3 to 1.6 Å from the plane). Sites here are named by their atoms in the clean cell. So a guest or vacancy in such an atom's place is really on the other sublattice, and its binding includes that antisite's removal, while the other element in its place restores the crystal's order.", "r²SCAN": -1.37, "PBEsol": -1.19, "RPBE": -1.22}, {"member": "coincidence interface of NiAl(110) with Ru(0001)", "r²SCAN": -1.53, "PBEsol": -1.49, "RPBE": -1.47}, {"member": "coincidence interface of NiAl(110) with Si-terminated 3C-SiC(111)", "r²SCAN": -0.79, "PBEsol": -0.62, "RPBE": -0.68}, {"member": "coincidence interface of NiAl(110) with Ta-terminated WC-type TaN(0001)", "r²SCAN": -1.96, "PBEsol": -1.9, "RPBE": -1.84}, {"member": "coincidence interface of NiAl(110) with bcc Ta(110)", "note": "For C as an interstitial, at the interface: it probably lies lower just beyond the searched zone, so it may not stay at the interface.", "r²SCAN": -2.47, "PBEsol": -2.24, "RPBE": -2.24}, {"member": "coincidence interface of NiAl(110) with two sheets of graphene", "r²SCAN+rVV10": -0.8, "rev-vdW-DF2": -0.63, "RPBE+D4": -0.75}], "agreement": {"margin": 0.05, "all methods": {"on_each_member's_sign": {"agree": 7, "disagree": 0}, "on_each_pair's_order": {"agree": 15, "disagree": 0}}, "PBEsol against r²SCAN": {"on_each_member's_sign": {"agree": 6, "disagree": 0}, "on_each_pair's_order": {"agree": 15, "disagree": 0}, "mean_difference": 0.138, "mean_absolute_difference_as_percent_of_the_mean_size": 9.0, "mean_absolute_difference_in_changes_between_members_as_percent_of_their_mean_size": 11.8}, "RPBE against r²SCAN": {"on_each_member's_sign": {"agree": 6, "disagree": 0}, "on_each_pair's_order": {"agree": 15, "disagree": 0}, "mean_difference": 0.138, "mean_absolute_difference_as_percent_of_the_mean_size": 9.0, "mean_absolute_difference_in_changes_between_members_as_percent_of_their_mean_size": 9.1}}}]}